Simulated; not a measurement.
{"series": "Core-level shifts of the host's atoms around a guest on a site of Ge next to an interstitial Li in germanium", "what_changes": "the guest and the charge, and with them at times the shape or the kind of site", "about": "These values are gathered from the members' own records, and the series may have further members that aren't given here. A pair of members is compared in the methods that have both. The methods disagree on it if two put it in opposite orders, each by more than any stated margin, and it's otherwise too close to tell if one is within that margin. Signs are counted likewise. A percentage is null where the mean size is within the margin. Agreement between methods doesn't show that they're right.", "quantities": [{"quantity": "the Ge 2p shift of the defect's own Ge, or else of the one whose bonds it changes most, or if our count of bonds finds none, of the one within 5.5 Å that has the largest initial-state shift, against its own site in the perfect crystal (or, if it's on none, the mean of the sites), in eV", "methods_and_checks": ["Each is a ΔSCF shift in VASP, with a whole core hole, on r²SCAN's structure in a cell of 216 sites, and is positive for a higher binding energy. A small v is a vacancy. This method missed its lab check: r²SCAN's shifts of hosts' atoms were a mean 56% off those measured for the same bonds at surfaces, at interfaces and in films, mostly too large at charged defects and too small at neutral ones, and its shifts of guests were 89% off. That of Si–H in silicon had the wrong sign, and no metal's line was checked. With one k-point, atoms that should be alike beside a deep defect in silicon can differ in their places and shifts, and the most shifted of them is the one given. This host's narrow gap probably gives it the same error."], "members": [{"member": "Al_Ge–Li_i(0)", "note": "The Ge is on or near a site of its own, 2.5 Å from the nearest part of the defect, and has 3 Ge at 2.44 to 2.48 Å, 1 Al at 2.48 Å and 1 Li at 2.80 Å.", "r²SCAN": -0.28, "HSE06": -0.29, "PBEsol": -0.25}, {"member": "B_Ge–Li_i(0)", "note": "The Ge is on or near a site of its own, 2.2 Å from the nearest part of the defect, and has 1 B at 2.19 Å, 3 Ge at 2.47 to 2.54 Å and 1 Li at 2.64 Å.", "r²SCAN": 0.03, "HSE06": 0.04, "PBEsol": 0.04}, {"member": "Ga_Ge–Li_i(0)", "note": "The Ge is on or near a site of its own, 2.5 Å from the nearest part of the defect, and has 3 Ge at 2.44 to 2.48 Å, 1 Ga at 2.47 Å and 1 Li at 2.78 Å.", "r²SCAN": -0.22, "HSE06": -0.22, "PBEsol": -0.19}, {"member": "In_Ge–Li_i(0)", "note": "The Ge is on or near a site of its own, 2.6 Å from the nearest part of the defect, and has 3 Ge at 2.43 to 2.46 Å, 1 In at 2.60 Å and 1 Li at 2.85 Å.", "r²SCAN": -0.31, "HSE06": -0.31, "PBEsol": -0.27}, {"member": "Si_Ge–Li_i(+1)", "note": "The Ge is on or near a site of its own, 2.4 Å from the nearest part of the defect, and has 3 Ge at 2.44 to 2.50 Å, 1 Si at 2.45 Å and 1 Li at 2.53 Å.", "r²SCAN": 0.35, "HSE06": 0.35, "PBEsol": 0.31}, {"member": "Sn_Ge–Li_i(+1)", "note": "The Ge is on or near a site of its own, 2.6 Å from the nearest part of the defect, and has 3 Ge at 2.43 to 2.47 Å, 1 Li at 2.56 Å and 1 Sn at 2.63 Å.", "r²SCAN": 0.24, "HSE06": 0.25, "PBEsol": 0.23}], "agreement": {"margin": 0.1, "all methods": {"on_each_member's_sign": {"agree": 5, "disagree": 0, "too_close_to_tell": 1}, "on_each_pair's_order": {"agree": 11, "disagree": 0, "too_close_to_tell": 4}}, "HSE06 against r²SCAN": {"on_each_member's_sign": {"agree": 5, "disagree": 0, "too_close_to_tell": 1}, "on_each_pair's_order": {"agree": 11, "disagree": 0, "too_close_to_tell": 4}, "mean_difference": 0.00167, "mean_absolute_difference_as_percent_of_the_mean_size": 2.1, "mean_absolute_difference_in_changes_between_members_as_percent_of_their_mean_size": 2.5}, "PBEsol against r²SCAN": {"on_each_member's_sign": {"agree": 5, "disagree": 0, "too_close_to_tell": 1}, "on_each_pair's_order": {"agree": 11, "disagree": 0, "too_close_to_tell": 4}, "mean_difference": 0.01, "mean_absolute_difference_as_percent_of_the_mean_size": 11.2, "mean_absolute_difference_in_changes_between_members_as_percent_of_their_mean_size": 10.6}}}]}